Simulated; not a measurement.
{"material": "R-3m CsICl₂(11-20) on P-62m CaAgAs(10-10)", "family": "junctions of semiconductors and insulators", "design": {"substrate": "CaAgAs", "film": "CsICl2", "fit": 1}, "method": "One abrupt interface between two stoichiometric slabs in vacuum, at 0 K, with the film strained to the substrate. Indices are on the axes of each space group's standard setting. Each crystal was relaxed beforehand in r²SCAN+rVV10 in VASP. The learned potential PET-MAD ranked its faces and endings, and with D3 chose the arrangement, and but for magnetic metals and some other magnets set the film's thinning and inner displacements and each slab's far face, which DFT holds as they are. r²SCAN+rVV10 in our DFT code (PAW, 480 eV, dipole correction) relaxed up to 6 Å on each side of the interface, and the same atoms of each slab alone, for up to three pairs of endings. The values are those of the pair with the highest work of separation less the cost of its two cuts, which is the potential's less what the bare slabs gain in DFT. Band edges are those of the unstrained bulk crystals in HSE06, plus any spin–orbit shift, lined up by the atoms' potentials in each slab's middle, and followed to the interface along any field there. The spin–orbit shifts of CaAgAs are HSE06's own, on that build. They're how far the whole zone's edges move, against the mean potential, when the coupling is turned on. The spin–orbit shifts of CsICl₂ are from r²SCAN in VASP.", "check_against_measurements": {"summary": "The valence offsets were compared with published measurements on 103 pairs, whatever face was measured, and the conduction offsets on 40, many of them derived from measured gaps. They were 0.91 and 0.93 eV off (root mean square). Half of the valence offsets were within 0.38 eV, but 19 missed by over 1 eV, and the worst by 3.9 eV. Sorted afterwards, those with a face that is said to be made neutral by a partly filled plane, or with a warning of a field, did no better than predicting no change, and those with a gap of over 6 eV were about 1.2 eV off. The work and the dipole are unchecked. About a fifth of the library was added after this comparison: most of its magnets, ordered alloys and semimetals, every crystal of over 24 atoms, and those with Pr, Nd or a noble gas.", "properties": {"valence offset": {"bar": "missed, with a mean error in a change of 0.92 eV, against a bar of 0.35 and 1.76 for predicting no change", "least_change_taken_as_resolved": "0.95 eV"}, "conduction offset": {"bar": "missed, with a mean error in a change of 0.70 eV, against a bar of 0.35 and 1.42 for predicting no change", "least_change_taken_as_resolved": "0.95 eV"}}}, "warnings": ["Nothing tests how far the two crystals would react in time, or whether this interface could be grown. Other faces, endings or oxygen contents can give very different values."], "caution": "Some of these results are doubtful; see the notes after them.", "substrate": {"formula": "CaAgAs", "space_group": "P-62m", "lattice_lengths_A": [7.18, 7.18, 4.264], "face": "(10-10)", "cells_in_the_ending": 1, "outer_planes_before_relaxing": "CaAgAs, Ag at 1.6 Å, As at 2.1 Å, Ca at 2.6 Å", "on_the_relaxed_bare_face": "each element's outermost atom lies at a depth of 0.0 Å for As, 0.1 Å for Ca and 0.3 Å for Ag", "hse06_gap_eV": 0.06, "r2scan_rvv10_gap_without_spin_orbit_coupling_eV": 0.1, "spin_orbit_coupling_included": true, "bare_ionisation_energy_eV": 3.33, "bare_electron_affinity_eV": 3.27}, "film": {"formula": "CsICl2", "space_group": "R-3m", "lattice_lengths_A": [6.236, 6.236, 12.248], "face": "(11-20)", "cells_in_the_ending": 1, "outer_planes_before_relaxing": "CsICl₂, CsICl₂ at 3.1 Å", "on_the_relaxed_bare_face": "each element's outermost atom lies at a depth of 0.0 Å for I, 0.0 Å for Cl and 0.3 Å for Cs", "note": "The lattice lengths are the unstrained crystal's, and the bare levels the strained film's.", "hse06_gap_eV": 3.2, "r2scan_rvv10_gap_without_spin_orbit_coupling_eV": 2.47, "spin_orbit_coupling_included": true, "bare_ionisation_energy_eV": 6.51, "bare_electron_affinity_eV": 3.31}, "fit": "2 cells of CsICl₂(11-20) on 3 of CaAgAs(10-10), with [2-201] along [1-213], in 91.9 Å² and 156 atoms; the film is strained by +4.4% and −0.3% in the plane and −0.7% along its normal", "values": {"valence_offset_eV": null, "conduction_offset_eV": null, "work_of_separation_J_per_m2": 1.5, "shortest_distance_across_A": 2.53, "interface_dipole_eV": null, "alignment": null}, "standard_errors": {}, "definitions": {"valence_offset_eV": "The film's valence edge less the substrate's.", "conduction_offset_eV": "The film's conduction edge less the substrate's.", "work_of_separation_J_per_m2": "The energy to part the interface into two relaxed slabs, with the film still strained.", "shortest_distance_across_A": "The shortest distance between an atom of the substrate and one of the film.", "interface_dipole_eV": "How far joining raises the film's levels against the substrate's, from where a common vacuum level puts them."}, "search": ["the learned potential PET-MAD, with D3's dispersion, relaxed 30 placings of 3 pairs of endings, and has a work of separation of 1.57 J/m² for this one", "CaAgAs ends, before relaxing and in one cell of its face, in CaAgAs, Ag at 1.6 Å, As at 2.1 Å, Ca at 2.6 Å", "CsICl₂ ends, before relaxing and in one cell of its face, in CsICl₂, CsICl₂ at 3.1 Å"], "other_endings": null, "bonding": "shortest distance across 2.53 Å (Cl–Ag, the film's atom first); contacts within 1.17 times their covalent radii and 0.7 Å of both atoms' shortest: Cl–Ag 2.2 per nm² at 2.53–2.64 Å, Cl–Ca 6.5 per nm² at 2.61–2.82 Å, I–Ag 1.1 per nm² at 2.87 Å, I–Ca 3.3 per nm² at 3.04–3.24 Å, Cs–As 1.1 per nm² at 3.81 Å", "structure": {"cell_A": [[4.264, 7.18, 0.0], [-8.528, 7.18, 0.0], [0.0, 0.0, 56.0]], "symbols": "Ag As Ca Ca As Ag Ca Ag As Ag As Ca Ca As Ag Ca Ag As Ag As Ca Ca As Ag Ca Ag As Ag As Ca Ca As Ag Ca Ag As Ag As Ca Ca As Ag Ca Ag As Ag As Ca Ca As Ag Ca Ag As Ag As Ca Ca As Ag Ca Ag As Ag As Ca Ca As Ag Ca Ag As Ag As Ca Ca As Ag Ca Ag As Ag As Ca Ca As Ag Ca Ag As Ag As Ca Ca As Ag Ca Ag As Ag As Ca Ca As Ag Ca Ag As Cs I Cl Cl Cs I Cl Cl Cs I Cl Cl Cs I Cl Cl Cs I Cl Cl Cs I Cl Cl Cs I Cl Cl Cs I Cl Cl Cs I Cl Cl Cs I Cl Cl Cs I Cl Cl Cs I Cl Cl", "substrate_atoms": 108, "positions_from_the_learned_potential_A": [[-2.14, 8.41, 6.78], [-2.13, 10.93, 7.01], [-4.26, 12.82, 7.38], [-4.27, 9.45, 8.61], [-6.4, 7.16, 9.05], [-2.14, 11.68, 9.6], [-4.26, 13.76, 11.11], [-2.13, 9.0, 11.13], [-4.26, 10.79, 11.19], [-2.13, 11.67, 12.66], [-2.13, 7.18, 13.18], [-4.26, 9.28, 13.68], [-4.26, 12.88, 14.75], [-2.13, 10.77, 15.25], [-2.13, 8.08, 15.77], [-4.26, 10.15, 17.33], [-6.4, 5.39, 17.33], [-4.26, 14.36, 17.33], [-2.13, 8.08, 18.88], [-2.13, 10.77, 19.4], [-4.26, 12.88, 19.9], [-4.26, 9.28, 20.97], [-6.4, 7.18, 21.47], [-2.13, 11.67, 21.99], [-4.26, 13.74, 23.54], [-2.13, 8.98, 23.54], [-4.26, 10.77, 23.54], [-2.13, 11.67, 25.1], [-2.13, 7.19, 25.52], [-4.26, 9.26, 26.23], [-4.26, 12.89, 27.11], [-2.16, 10.79, 27.75], [-2.04, 8.13, 28.14], [-4.31, 9.95, 30.42], [-6.5, 5.66, 29.45], [-4.24, 7.33, 29.29], [-6.4, 8.41, 6.78], [2.13, 3.75, 7.01], [0.0, 5.64, 7.38], [-0.0, 2.27, 8.61], [2.13, 7.16, 9.05], [2.13, 4.5, 9.6], [-0.0, 6.58, 11.11], [-6.4, 9.0, 11.13], [-0.0, 3.61, 11.19], [2.13, 4.49, 12.66], [-6.4, 7.18, 13.18], [0.0, 2.1, 13.68], [-0.0, 5.69, 14.75], [-6.4, 10.77, 15.25], [-6.4, 8.08, 15.77], [-0.0, 2.97, 17.33], [2.13, 5.39, 17.33], [0.0, 7.18, 17.33], [-6.4, 8.08, 18.88], [2.13, 3.59, 19.4], [0.0, 5.69, 19.9], [-0.0, 2.1, 20.97], [2.13, 7.18, 21.47], [2.13, 4.49, 21.99], [-0.0, 6.56, 23.54], [-6.4, 8.98, 23.54], [0.0, 3.59, 23.54], [2.13, 4.49, 25.1], [-6.41, 7.19, 25.53], [-0.01, 2.13, 26.23], [0.0, 5.68, 27.14], [-6.36, 10.83, 27.64], [-6.43, 8.24, 28.22], [0.45, 1.99, 31.79], [2.12, 5.67, 29.38], [-0.0, 0.18, 29.51], [2.13, 8.41, 6.78], [-2.13, 3.75, 7.01], [-4.26, 5.64, 7.38], [-0.0, 9.45, 8.61], [-2.13, 7.16, 9.05], [-2.14, 4.5, 9.6], [-4.26, 6.58, 11.11], [-2.13, 1.82, 11.13], [-4.26, 3.61, 11.19], [-2.13, 4.49, 12.66], [2.13, 7.18, 13.18], [-0.0, 9.28, 13.68], [-4.26, 5.69, 14.75], [-2.13, 3.59, 15.25], [2.13, 8.08, 15.77], [0.0, 10.15, 17.33], [-2.13, 5.39, 17.33], [-4.26, 7.18, 17.33], [2.13, 8.08, 18.88], [-2.13, 3.59, 19.4], [-4.26, 5.69, 19.9], [-0.0, 9.28, 20.97], [-2.13, 7.18, 21.47], [-2.13, 4.49, 21.99], [-4.26, 6.56, 23.54], [-2.13, 1.8, 23.54], [-0.0, 10.77, 23.54], [-2.13, 4.49, 25.1], [2.13, 7.19, 25.53], [0.02, 9.28, 26.19], [-4.28, 5.65, 27.04], [-2.18, 3.66, 27.66], [2.15, 8.25, 28.21], [-0.18, 10.3, 30.17], [-2.08, 5.63, 29.51], [0.06, 7.36, 29.52], [-4.13, 5.9, 48.9], [-2.02, 9.5, 49.22], [0.55, 9.61, 49.2], [-4.58, 9.38, 49.18], [0.12, 7.7, 46.03], [-2.0, 4.1, 45.94], [-3.69, 7.72, 45.94], [-4.56, 4.09, 45.93], [-4.12, 5.9, 42.85], [-1.99, 9.49, 42.85], [0.58, 9.48, 42.85], [-4.56, 9.5, 42.85], [0.14, 7.69, 39.76], [-1.99, 4.11, 39.76], [-3.68, 7.69, 39.76], [-4.56, 4.11, 39.76], [-4.12, 5.98, 36.76], [-1.9, 9.55, 36.41], [0.66, 9.62, 36.14], [-4.44, 9.54, 36.66], [-3.74, 11.87, 33.78], [-1.91, 4.02, 31.91], [-2.12, 9.2, 31.73], [-5.42, 5.11, 31.66], [0.13, 2.31, 48.9], [2.25, 5.91, 49.22], [-3.71, 13.2, 49.2], [-0.32, 5.79, 49.18], [-4.14, 11.29, 46.03], [-6.26, 7.69, 45.94], [0.57, 4.13, 45.94], [-0.3, 0.5, 45.93], [0.14, 2.31, 42.85], [2.27, 5.9, 42.85], [-3.68, 13.07, 42.85], [-0.3, 5.91, 42.85], [-4.12, 11.28, 39.76], [-6.26, 7.7, 39.76], [0.58, 4.1, 39.76], [-0.3, 0.52, 39.76], [0.12, 2.25, 36.68], [2.23, 5.85, 36.67], [-3.74, 13.16, 36.82], [-0.34, 5.75, 36.5], [0.13, 7.22, 33.4], [-5.47, 8.41, 33.13], [2.11, 4.26, 31.55], [-0.85, 0.72, 33.64]], "relaxed_positions_A": [[-2.14, 8.41, 6.78], [-2.13, 10.93, 7.01], [-4.26, 12.82, 7.38], [-4.27, 9.45, 8.61], [-6.4, 7.16, 9.05], [-2.14, 11.68, 9.6], [-4.26, 13.76, 11.11], [-2.13, 9.0, 11.13], [-4.26, 10.79, 11.19], [-2.13, 11.67, 12.66], [-2.13, 7.18, 13.18], [-4.26, 9.28, 13.68], [-4.26, 12.88, 14.75], [-2.13, 10.77, 15.25], [-2.13, 8.08, 15.77], [-4.26, 10.15, 17.33], [-6.4, 5.39, 17.33], [-4.26, 14.36, 17.33], [-2.13, 8.08, 18.88], [-2.13, 10.77, 19.4], [-4.26, 12.88, 19.9], [-4.26, 9.28, 20.97], [-6.4, 7.18, 21.47], [-2.13, 11.67, 21.99], [-4.26, 13.74, 23.54], [-2.13, 8.98, 23.54], [-4.26, 10.77, 23.54], [-2.13, 11.67, 25.1], [-2.13, 7.19, 25.56], [-4.26, 9.27, 26.19], [-4.28, 12.9, 27.13], [-2.16, 10.78, 27.77], [-2.05, 8.13, 28.19], [-4.25, 10.19, 30.06], [-6.49, 5.7, 29.47], [-4.26, 7.42, 29.31], [-6.4, 8.41, 6.78], [2.13, 3.75, 7.01], [0.0, 5.64, 7.38], [-0.0, 2.27, 8.61], [2.13, 7.16, 9.05], [2.13, 4.5, 9.6], [-0.0, 6.58, 11.11], [-6.4, 9.0, 11.13], [-0.0, 3.61, 11.19], [2.13, 4.49, 12.66], [-6.4, 7.18, 13.18], [0.0, 2.1, 13.68], [0.0, 5.69, 14.75], [-6.4, 10.77, 15.25], [-6.4, 8.08, 15.77], [0.0, 2.97, 17.33], [2.13, 5.39, 17.33], [0.0, 7.18, 17.33], [-6.4, 8.08, 18.88], [2.13, 3.59, 19.4], [0.0, 5.69, 19.9], [0.0, 2.1, 20.97], [2.13, 7.18, 21.47], [2.13, 4.49, 21.99], [0.0, 6.56, 23.54], [-6.4, 8.98, 23.54], [0.0, 3.59, 23.54], [2.13, 4.49, 25.1], [-6.41, 7.19, 25.56], [-0.02, 2.13, 26.23], [-0.0, 5.68, 27.18], [-6.36, 10.81, 27.67], [-6.45, 8.24, 28.24], [0.52, 1.91, 31.88], [2.09, 5.7, 29.45], [0.01, 0.2, 29.55], [2.13, 8.41, 6.78], [-2.13, 3.75, 7.01], [-4.26, 5.64, 7.38], [-0.0, 9.45, 8.61], [-2.13, 7.16, 9.05], [-2.14, 4.5, 9.6], [-4.26, 6.58, 11.11], [-2.13, 1.82, 11.13], [-4.26, 3.61, 11.19], [-2.13, 4.49, 12.66], [2.13, 7.18, 13.18], [0.0, 9.28, 13.68], [-4.26, 5.69, 14.75], [-2.13, 3.59, 15.25], [2.13, 8.08, 15.77], [0.0, 10.15, 17.33], [-2.13, 5.39, 17.33], [-4.26, 7.18, 17.33], [2.13, 8.08, 18.88], [-2.13, 3.59, 19.4], [-4.26, 5.69, 19.9], [0.0, 9.28, 20.97], [-2.13, 7.18, 21.47], [-2.13, 4.49, 21.99], [-4.26, 6.56, 23.54], [-2.13, 1.8, 23.54], [0.0, 10.77, 23.54], [-2.13, 4.49, 25.1], [2.13, 7.19, 25.56], [0.03, 9.28, 26.21], [-4.27, 5.65, 27.08], [-2.17, 3.66, 27.7], [2.17, 8.26, 28.26], [-0.14, 10.34, 30.2], [-2.06, 5.69, 29.57], [0.05, 7.44, 29.55], [-4.1, 5.94, 48.86], [-1.98, 9.54, 49.18], [0.58, 9.65, 49.15], [-4.55, 9.42, 49.14], [0.15, 7.74, 45.99], [-1.97, 4.14, 45.89], [-3.66, 7.76, 45.9], [-4.53, 4.13, 45.89], [-4.09, 5.94, 42.81], [-1.96, 9.53, 42.81], [0.61, 9.52, 42.81], [-4.53, 9.54, 42.81], [0.18, 7.74, 39.72], [-1.96, 4.15, 39.72], [-3.65, 7.73, 39.72], [-4.53, 4.15, 39.72], [-4.12, 6.04, 36.62], [-1.84, 9.59, 36.5], [0.73, 9.62, 36.21], [-4.36, 9.62, 36.79], [-3.67, 11.9, 33.74], [-1.82, 4.05, 31.92], [-2.27, 9.42, 31.71], [-5.26, 5.27, 31.64], [0.17, 2.35, 48.86], [2.28, 5.95, 49.18], [-3.68, 13.25, 49.15], [-0.29, 5.83, 49.14], [-4.11, 11.33, 45.99], [-6.23, 7.73, 45.89], [0.6, 4.17, 45.9], [-0.26, 0.54, 45.89], [0.18, 2.35, 42.81], [2.31, 5.94, 42.81], [-3.65, 13.11, 42.81], [-0.26, 5.95, 42.81], [-4.09, 11.33, 39.72], [-6.22, 7.74, 39.72], [0.61, 4.14, 39.72], [-0.26, 0.56, 39.72], [0.18, 2.24, 36.54], [2.24, 5.86, 36.66], [-3.73, 13.18, 36.81], [-0.34, 5.77, 36.5], [-0.0, 7.31, 33.35], [-5.7, 8.29, 33.69], [2.24, 4.12, 31.55], [-1.0, 0.66, 33.59]], "largest_force_eV_per_A": 0.044}, "notes_on_the_results": {"warnings": ["The joined cell has next to no gap in r²SCAN, so the offsets depend on how the states there are filled.", "The joined cell has rearranged, moving an atom of Ca in CaAgAs by 2.4 Å and an atom of Cl in CsICl₂ by 2.8 Å, and another search could end elsewhere.", "The crystals have begun to react or mix, and the values include that. These atoms have lost at least half of their shortest bonds to their own crystal, and are bonded to the other: 1 Ca of CaAgAs (from Ag to Cl), 1 I of CsICl₂ (from Cl to Ag), 2 Cl of CsICl₂ (from I to Ca), 2 Cl of CsICl₂ (from I to Ag) and 1 I of CsICl₂ (from Cl to Ca).", "The comparison with measurements had no search of the whole zone, and took every spin–orbit shift from r²SCAN, so it doesn't test how the edges of CaAgAs are found here."], "why_null": "Values of valence_offset_eV, conduction_offset_eV, interface_dipole_eV, alignment and other_endings that aren't known to be sound are left out."}, "run_times": ["structure search with the learned potential PET-MAD and D3 (156 atoms): 295 s on 16 vCPUs (Intel Xeon).", "r²SCAN+rVV10 potentials and edges of a bulk crystal in our DFT code, 2 runs (4 to 9 atoms): 6 s each on 16 vCPUs (AMD EPYC, Intel Xeon).", "HSE06 band edges of a bulk crystal in our DFT code, 2 runs (4 to 9 atoms): 6 to 12 s each on 16 vCPUs (AMD EPYC).", "r²SCAN+rVV10 relaxation of a slab in our DFT code, 5 runs (48 to 156 atoms): 25 to 1,025 s each on 16 vCPUs (AMD EPYC, Intel Xeon).", "r²SCAN+rVV10 single point of a slab in our DFT code, 5 runs (48 to 156 atoms): 37 to 791 s each on 16 vCPUs (Intel Xeon).", "HSE06 band edges of CaAgAs, at listed points and over the zone, in our DFT code (9 atoms): 65 s on 16 vCPUs (Intel Xeon).", "HSE06 band edges of CaAgAs over the zone, without and with spin–orbit coupling, each started from r²SCAN, in our DFT code (9 atoms): 1,268 s on 16 vCPUs (Intel Xeon).", "HSE06 band edges of CsICl₂, at listed points and over the zone, in our DFT code (4 atoms): 14 s on 16 vCPUs (AMD EPYC)."]}